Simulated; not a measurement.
{"series": "Pairs of B on a site of C with a defect on a site of C in 3C-SiC, at the charge +1", "what_changes": "the partner", "about": "These values are gathered from the members' own records, and the series may have further members that aren't given here. A pair of members is compared in the methods that have both. The methods disagree on it if two put it in opposite orders, each by more than any stated margin, and it's otherwise too close to tell if one is within that margin. Signs are counted likewise. A percentage is null where the mean size is within the margin. Agreement between methods doesn't show that they're right.", "quantities": [{"quantity": "the relaxation volume with the Fermi level tied to the conduction band's edge, in Å³", "methods_and_checks": ["Plane-wave PAW DFT, from supercells' stresses, with each method on its own lattice. Against measurements, and as a share of their mean size, HSE06 missed the volumes of 12 dopants in Si, Ge, GaAs and diamond by 20% on average, the pressure shifts of 16 levels in Si, Ge, GaAs and InP by 19%, and the traceless dipoles of 6 defects in Si and diamond by 26%, with every clear sign right. Most of those levels' shifts are largely the band's own. No other host was checked, and so no oxide or nitride."], "members": [{"member": "B on a site of C", "HSE06": 7.9, "DD-r²SCAN": 8.3, "r²SCAN": 8.4}, {"member": "N on a site of C", "HSE06": 1.5, "DD-r²SCAN": 1.6, "r²SCAN": 1.7}, {"member": "O on a site of C", "HSE06": 3.3, "DD-r²SCAN": 3.4, "r²SCAN": 3.5}, {"member": "a vacancy of C", "HSE06": 3.6, "DD-r²SCAN": 3.9, "r²SCAN": 3.9}], "agreement": {"margin": 0.7, "all methods": {"on_each_member's_sign": {"agree": 4, "disagree": 0}, "on_each_pair's_order": {"agree": 5, "disagree": 0, "too_close_to_tell": 1}}, "DD-r²SCAN against HSE06": {"on_each_member's_sign": {"agree": 4, "disagree": 0}, "on_each_pair's_order": {"agree": 5, "disagree": 0, "too_close_to_tell": 1}, "mean_difference": 0.225, "mean_absolute_difference_as_percent_of_the_mean_size": 5.5, "mean_absolute_difference_in_changes_between_members_as_percent_of_their_mean_size": 5.6}, "r²SCAN against HSE06": {"on_each_member's_sign": {"agree": 4, "disagree": 0}, "on_each_pair's_order": {"agree": 5, "disagree": 0, "too_close_to_tell": 1}, "mean_difference": 0.3, "mean_absolute_difference_as_percent_of_the_mean_size": 7.4, "mean_absolute_difference_in_changes_between_members_as_percent_of_their_mean_size": 5.1}}}]}